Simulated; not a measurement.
{"formula": "CoSb2Se4", "space_group": "C2/m", "property": "magnetic ground state among collinear orders", "method": {"name": "r²SCAN+rVV10", "program": "dft", "known_error": "On insulators without a U in our tests, it told rightly whether a magnet has a net moment or is an antiferromagnet in 124 of 135, missed measured ordered moments by 0.4 μB on average, and gave an order to 9 of 22 that really have none. Its competing phases and elements may have used any of our builds. Put on one zero, their energies agreed within 0.13 meV per atom in nine of ten, but about one magnetic run in fifty ended in another state."}, "notes": ["The moments are spins alone, and a site's is that within a sphere whose radius is about 0.4 of its atom's shortest bond.", "A label such as Co1 counts that element's sites, in the structure's order.", "The values with spin–orbit coupling rest on a further run, with no atom moved and the spins started along c. All the others leave it out.", "Without a U, the gap in r²SCAN+rVV10 of a compound with moments on an open d shell can be several times too narrow."], "caution": "Some of these results are doubtful; see the notes after them.", "structure": {"cell": {"a": 12.669, "b": 3.943, "c": 15.395, "beta": 114.13}, "sites": [["Co", "2a", 0, 0, 0], ["Co", "2d", 0, 0.5, 0.5], ["Sb", "4i", 0.1467, 0, 0.3747], ["Sb", "4i", 0.223, 0, 0.8672], ["Se", "4i", 0.1494, 0, 0.1662], ["Se", "4i", 0.1489, 0, 0.547], ["Se", "4i", 0.3874, 0, 0.0403], ["Se", "4i", 0.4853, 0, 0.3283]], "relaxed_in": "r²SCAN+rVV10", "starting_structure": "a guess, made by putting other elements into another crystal's structure, and relaxing or resizing it with learned potentials"}, "values": {"magnetic_order": "antiferromagnetic", "kind_of_order_is_decided_in_this_method": true, "net_moment_μB_per_formula_unit": 0.0, "site_moments_μB": {"Co1": [2.37, -2.37], "Co2": [2.4, -2.4], "Se2": [0.06, -0.06], "Se3": [0.05, -0.05]}, "with_spin_orbit": {"sizes_of_spin_moments_μB": {"Co": 2.38}}, "without_it_on_the_same_k_points": {"sizes_of_spin_moments_μB": {"Co": 2.38}}, "list_of_orders": [{"order": "the ground state's order (spins opposed in none of the Co1–Co1 pairs at 3.94 Å, all at 6.63 Å and all of the Co1–Co2 pairs at 7.71 Å)", "energy_meV_per_magnetic_atom": -27}, {"order": "spins opposed in none of the Co1–Co1 pairs at 3.94 Å, all at 6.63 Å and none of the Co1–Co2 pairs at 7.71 Å", "energy_meV_per_magnetic_atom": -25}, {"order": "spins opposed in all of the Co1–Co1 pairs at 3.94 Å, half at 6.63 Å and none of the Co1–Co2 pairs at 7.71 Å", "energy_meV_per_magnetic_atom": -10.8}, {"order": "parallel spins", "energy_meV_per_magnetic_atom": 0}]}, "ground_state": {"method": "r²SCAN+rVV10", "program": "dft", "energy_above_hull_meV_per_atom": 59}, "notes_on_the_results": {"notes": ["By their coarse meshes of k-points, the list's energies can be several meV off.", "Spins are parallel out to 3.94 Å, and opposed in all of the Co1–Co1 pairs at 6.63 Å and in all of the Co2–Co2 pairs at 6.63 Å. The spins form alternating (100) layers, 5.8 Å apart.", "This is the lowest state found from 23 collinear starts. The list's distances and energies, per Co, are from rougher runs with fewer k-points, on one structure close to the final one. With the two compared states relaxed and with the full k-points, this state lies 26 meV per Co below parallel spins. The list leaves out further states, from −7.8 up."]}}